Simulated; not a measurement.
{"property": "energy of slip along a plane", "host": "Nb", "host_structure": "bcc", "slip": "slip by 1/2[1 -1 1] on (1 1 0)", "series": ["The slip by 1/2[1 -1 1] on (1 1 0) in bcc crystals", "Slip in bcc Nb"], "definition": "It's the generalised stacking-fault energy: the excess over the perfect crystal, for each unit of area, as the crystal above a plane slips on that below. Its highest value is the unstable fault energy, and isn't a dislocation's Peierls barrier. On the straight path the atoms and the cell relax only along the normal. Its second half mirrors its first. No atom relaxes along the vector, and the plane keeps its smallest cell, so a lower route may exist.", "method": "r²SCAN, with plane waves and PAW, in a leaning periodic cell of 9 atoms with no vacuum, and one slip plane in its 21 Å. The learned potential PET-MAD mapped 121 shifts, up to 1.0 Å to either side of the straight path. It found no route over 4% lower, and r²SCAN's top fell by under 2% when it was shaken and freed sideways. The plane waves faded out smoothly about a cutoff of 330 eV, with Gaussian smearing of 0.2 eV, and energies are taken to zero width. It was relaxed on 16×16×2 (generalised) k-points, and its energy is on 30×30×4 (generalised). The DFT code's search for lower electronic states ran on each final structure, and included magnetic ones. PBEsol, RPBE and LDA repeated the highest points as single points on r²SCAN's structures, at 300, 300 and 300 eV. The structures were scaled by 0.991 for PBEsol, 1.008 for RPBE and 0.983 for LDA, which brings the pure host to that functional's own volume. There is no spin–orbit coupling, and no vibration or temperature. Neighbours are listed out to 3.49 Å, or to 1.22 times the nearest one's distance if that is more.", "known_errors": "The energy of slip hasn't been checked against measurements. Cells half as long again moved six curves' tops by 0.3% on average. A search on a wider grid, with about four times the points, found no lower unbroken path for any of 20 curves drawn at random.", "geometry_r2SCAN": {"vector_in_the_printed_cells_ang": [0.954, -2.697, 0.0], "its_length_ang": 2.861, "gap_between_the_atomic_planes_ang": 2.336}, "straight_path": {"highest_energy_mJ_per_m2": {"r2SCAN": 670, "PBEsol": 706, "RPBE": 633, "LDA": 720}, "agreement": "The methods agree on the sign. They span 87, or 13% of their mean size.", "its_share_of_the_vector": 0.5, "steepest_slope_r2SCAN_GPa": 7.83, "curve_r2SCAN": {"share_of_the_vector": [0.1, 0.2, 0.3, 0.4, 0.5], "energy_mJ_per_m2": [97.3, 299, 503, 632, 670], "restoring_stress_GPa": [6.19, 7.83, 6.09, 2.85, 0.0], "expansion_along_the_normal_ang": [0.02, 0.06, 0.11, 0.15, 0.16], "shortest_distance_across_the_plane_ang": ["Nb–Nb 2.80", "Nb–Nb 2.80", "Nb–Nb 2.81", "Nb–Nb 2.84", "Nb–Nb 2.88"]}, "at_the_highest_point_r2SCAN": {"on_the_coarser_mesh_mJ_per_m2": 663, "nearest_inequivalent_atoms": [{"element": "Nb", "height_ang": -3.6, "neighbours_ang": "2 Nb at 2.846, 4 Nb at 2.861, 2 Nb at 2.868, 2 Nb at 3.291, 2 Nb at 3.304, 2 Nb at 3.310", "bader_charge_e": 0.02}, {"element": "Nb", "height_ang": -1.25, "neighbours_ang": "4 Nb at 2.861, 2 Nb at 2.868, 2 Nb at 2.882, 2 Nb at 3.304, 2 Nb at 3.310", "bader_charge_e": -0.02}], "cell_ang": [[2.861, 0.0, 0.0], [-0.954, 2.697, 0.0], [-1.431, 0.0, 21.181]], "atoms_ang": ["Nb 0.954 1.349 1.081", "Nb 0.000 0.000 3.422", "Nb 0.954 1.349 5.740", "Nb 0.000 0.000 8.085", "Nb 1.431 0.000 10.586", "Nb -0.477 1.349 12.931", "Nb 1.431 0.000 15.249", "Nb -0.477 1.349 17.590", "Nb 1.431 0.000 19.926"]}}, "perfect_crystal_r2SCAN": {"space_group": "Im-3m (229)", "unstrained_cell_to_which_the_indices_refer": {"a_ang": 3.304, "b_ang": 3.304, "c_ang": 3.304, "alpha": 90.0, "beta": 90.0, "gamma": 90.0}, "bulk_modulus_at_fixed_shape_and_sites_GPa": 174, "atoms": [{"element": "Nb", "neighbours_ang": "8 Nb at 2.861, 6 Nb at 3.304", "bader_charge_e": 0.0}]}, "run_times": ["r²SCAN relaxation of the perfect crystal, in the DFT code (1 atoms): 10 s on 8 vCPUs (AMD EPYC).", "a search of paths of slip on the learned potential PET-MAD (6 atoms): 18 s on 16 vCPUs (Intel Xeon).", "r²SCAN single points of the perfect crystal, in the DFT code (9 atoms): 92 s on 8 vCPUs (AMD EPYC).", "r²SCAN relaxations and single points along a slip, in the DFT code, 2 runs (9 atoms): 148 to 544 s each on 16 vCPUs (AMD EPYC).", "PBEsol search for the perfect crystal's volume, in the DFT code (1 atoms): 4 s on 8 vCPUs (AMD EPYC).", "PBEsol single points on r²SCAN's structures, in the DFT code (9 atoms): 52 s on 16 vCPUs (AMD EPYC).", "RPBE search for the perfect crystal's volume, in the DFT code (1 atoms): 4 s on 8 vCPUs (AMD EPYC).", "RPBE single points on r²SCAN's structures, in the DFT code (9 atoms): 61 s on 16 vCPUs (AMD EPYC).", "LDA search for the perfect crystal's volume, in the DFT code (1 atoms): 4 s on 8 vCPUs (AMD EPYC).", "LDA single points on r²SCAN's structures, in the DFT code (9 atoms): 44 s on 16 vCPUs (AMD EPYC)."]}